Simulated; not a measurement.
{"series": "The clean faces of WSi2 in I4/mmm (139)", "what_changes": "the face and its ending", "about": "These values are gathered from the members' own records, and the series may have further members that aren't given here. A pair of members is compared in the methods that have both. The methods disagree on it if two put it in opposite orders, each by more than any stated margin, and it's otherwise too close to tell if one is within that margin. Signs are counted likewise. A percentage is null where the mean size is within the margin. Agreement between methods doesn't show that they're right.", "quantities": [{"quantity": "the surface energy, in J/m²", "methods_and_checks": ["Plane-wave PAW DFT, with no Hubbard U or spin–orbit coupling. rev-vdW-DF2 made the structures, and the other functionals are single points on those. Each energy had a search for lower electronic states, and is extrapolated to no smearing. optB88-vdW is close kin to rev-vdW-DF2, so their agreement shows little, and RPBE has no dispersion, which leaves layered and molecular crystals strained or unbound. Each slab is at least 12 Å thick, with the same ending on both sides and its middle held, and was shaken and relaxed in the face's smallest cell, so no larger reconstruction was searched. optB88-vdW and RPBE have spin on a slab only where rev-vdW-DF2 found a moment. Only up to nine faces with the smallest cells were tried, and none whose two sides can't be alike. Surface energies are at the middle of the range of chemical potentials, whose limits are where the film lies beside its neighbours among the solids that were calculated, by each functional's static energies. The indices are those of a cell with sides of 3.226, 3.226 and 7.858 Å. These surface energies and work functions haven't been checked against measurements."], "members": [{"member": "(112), ending 3, whose outer planes as cut, with their depths in Å, are Si 0.0; Si 0.7; W 1.3; Si 2.0", "rev-vdW-DF2": 2.22, "r²SCAN+rVV10": 2.48, "optB88-vdW": 2.06, "RPBE": 1.86}, {"member": "(101), ending 1, whose outer planes as cut, with their depths in Å, are Si 0.0; W 1.0; Si 2.0; Si 3.0", "rev-vdW-DF2": 2.31, "r²SCAN+rVV10": 2.55, "optB88-vdW": 2.1, "RPBE": 1.95}, {"member": "(110), whose outer planes as cut, with their depths in Å, are WSi2 0.0; WSi2 2.3; WSi2 4.6; WSi2 6.8", "rev-vdW-DF2": 2.53, "r²SCAN+rVV10": 2.73, "optB88-vdW": 2.35, "RPBE": 2.12}, {"member": "(211), ending 1, whose outer planes as cut, with their depths in Å, are Si 0.0; W 0.5; Si 1.0; Si 1.4", "rev-vdW-DF2": 2.54, "r²SCAN+rVV10": 2.76, "optB88-vdW": 2.33, "RPBE": 2.14}, {"member": "(102), ending 1, whose outer planes as cut, with their depths in Å, are Si 0.0; W 0.4; Si 0.8; Si 1.2", "rev-vdW-DF2": 2.54, "r²SCAN+rVV10": 2.8, "optB88-vdW": 2.33, "RPBE": 2.16}, {"member": "(103), whose outer planes as cut, with their depths in Å, are WSi2 0.0; WSi 2.0; Si 2.1; WSi2 4.1", "rev-vdW-DF2": 2.58, "r²SCAN+rVV10": 2.86, "optB88-vdW": 2.38, "RPBE": 2.2}, {"member": "(112), ending 1, whose outer planes as cut, with their depths in Å, are Si 0.0; W 0.7; Si 1.3; Si 2.0", "rev-vdW-DF2": 2.59, "r²SCAN+rVV10": 2.84, "optB88-vdW": 2.35, "RPBE": 2.22}, {"member": "(211), ending 3, whose outer planes as cut, with their depths in Å, are Si 0.0; Si 0.5; W 0.9; Si 1.4", "rev-vdW-DF2": 2.6, "r²SCAN+rVV10": 2.87, "optB88-vdW": 2.42, "RPBE": 2.23}, {"member": "(102), ending 3, whose outer planes as cut, with their depths in Å, are Si 0.0; Si 0.4; W 0.8; Si 1.2", "rev-vdW-DF2": 2.64, "r²SCAN+rVV10": 2.98, "optB88-vdW": 2.46, "RPBE": 2.28}, {"member": "(001), ending 1, whose outer planes as cut, with their depths in Å, are Si 0.0; W 1.3; Si 2.6; Si 3.9", "rev-vdW-DF2": 2.66, "r²SCAN+rVV10": 2.95, "optB88-vdW": 2.44, "RPBE": 2.36}, {"member": "(101), ending 3, whose outer planes as cut, with their depths in Å, are Si 0.0; Si 1.0; W 2.0; Si 3.0", "rev-vdW-DF2": 2.69, "r²SCAN+rVV10": 3.12, "optB88-vdW": 2.52, "RPBE": 2.39}, {"member": "(213), whose outer planes as cut, with their depths in Å, are WSi2 0.0; WSi2 1.3; WSi2 2.5; WSi2 3.8", "rev-vdW-DF2": 2.7, "r²SCAN+rVV10": 2.97, "optB88-vdW": 2.48, "RPBE": 2.3}, {"member": "(100), whose outer planes as cut, with their depths in Å, are WSi2 0.0; WSi2 1.6; WSi2 3.2; WSi2 4.8", "rev-vdW-DF2": 2.86, "r²SCAN+rVV10": 3.16, "optB88-vdW": 2.66, "RPBE": 2.5}, {"member": "(001), ending 3, whose outer planes as cut, with their depths in Å, are Si 0.0; Si 1.3; W 2.6; Si 3.9", "rev-vdW-DF2": 2.94, "r²SCAN+rVV10": 3.39, "optB88-vdW": 2.84, "RPBE": 2.64}, {"member": "(102), ending 2, whose outer planes as cut, with their depths in Å, are W 0.0; Si 0.4; Si 0.8; W 1.2", "rev-vdW-DF2": 3.3, "r²SCAN+rVV10": 3.63, "optB88-vdW": 3.05, "RPBE": 2.89}, {"member": "(211), ending 2, whose outer planes as cut, with their depths in Å, are W 0.0; Si 0.5; Si 0.9; W 1.4", "rev-vdW-DF2": 3.33, "r²SCAN+rVV10": 3.62, "optB88-vdW": 3.07, "RPBE": 2.9}, {"member": "(112), ending 2, whose outer planes as cut, with their depths in Å, are W 0.0; Si 0.7; Si 1.3; W 2.0", "rev-vdW-DF2": 3.5, "r²SCAN+rVV10": 3.84, "optB88-vdW": 3.21, "RPBE": 3.08}, {"member": "(101), ending 2, whose outer planes as cut, with their depths in Å, are W 0.0; Si 1.0; Si 2.0; W 3.0", "rev-vdW-DF2": 4.16, "r²SCAN+rVV10": 4.53, "optB88-vdW": 3.85, "RPBE": 3.71}, {"member": "(001), ending 2, whose outer planes as cut, with their depths in Å, are W 0.0; Si 1.3; Si 2.6; W 3.9", "rev-vdW-DF2": 4.57, "r²SCAN+rVV10": 5.09, "optB88-vdW": 4.21, "RPBE": 4.11}], "agreement": {"margin": 0.03, "all methods": {"on_each_member's_sign": {"agree": 19, "disagree": 0}, "on_each_pair's_order": {"agree": 154, "disagree": 1, "too_close_to_tell": 16}}, "r²SCAN+rVV10 against rev-vdW-DF2": {"on_each_member's_sign": {"agree": 19, "disagree": 0}, "on_each_pair's_order": {"agree": 159, "disagree": 0, "too_close_to_tell": 12}, "mean_difference": 0.311, "mean_absolute_difference_as_percent_of_the_mean_size": 10.7, "mean_absolute_difference_in_changes_between_members_as_percent_of_their_mean_size": 14.4}, "optB88-vdW against rev-vdW-DF2": {"on_each_member's_sign": {"agree": 19, "disagree": 0}, "on_each_pair's_order": {"agree": 155, "disagree": 0, "too_close_to_tell": 16}, "mean_difference": -0.218, "mean_absolute_difference_as_percent_of_the_mean_size": 7.5, "mean_absolute_difference_in_changes_between_members_as_percent_of_their_mean_size": 10.3}, "RPBE against rev-vdW-DF2": {"on_each_member's_sign": {"agree": 19, "disagree": 0}, "on_each_pair's_order": {"agree": 159, "disagree": 1, "too_close_to_tell": 11}, "mean_difference": -0.38, "mean_absolute_difference_as_percent_of_the_mean_size": 13.1, "mean_absolute_difference_in_changes_between_members_as_percent_of_their_mean_size": 8.5}}}]}